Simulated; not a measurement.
{"series": "The slip by 1/3[-1 2 -1 0] on (1 0 -1 0) in hcp Hf, by normal strain", "what_changes": "the normal strain", "about": "These values are gathered from the members' own records, and the series may have further members that aren't given here. A pair of members is compared in the methods that have both. The methods disagree on it if two put it in opposite orders, each by more than any stated margin, and it's otherwise too close to tell if one is within that margin. Signs are counted likewise. A percentage is null where the mean size is within the margin. Agreement between methods doesn't show that they're right.", "quantities": [{"quantity": "the highest energy on the straight path, in mJ/m²", "methods_and_checks": [{"for": ["−3% of normal strain", "+3% of normal strain"], "about": "r²SCAN relaxed a member in the DFT code, with plane waves and PAW, and any other functional is a single point on that structure, scaled to its own volume but for HSE06 and TASK. The strain lies along the normal, with the plane's lattice held. Every functional's energy is at r²SCAN's constant normal stress, and counts the work done against that, which is most of the strain's effect, so their agreement on it says little. The energy of slip hasn't been checked against measurements. The effect of strain or of carriers hasn't been checked against measurements."}, {"for": ["none"], "about": "r²SCAN relaxed a member in the DFT code, with plane waves and PAW, and any other functional is a single point on that structure, scaled to its own volume but for HSE06 and TASK. The energy of slip hasn't been checked against measurements."}], "members": [{"member": "−3% of normal strain", "r2SCAN": 507.0, "PBEsol": 462.0, "RPBE": 498.0, "LDA": 426.0}, {"member": "none", "r2SCAN": 402.0, "PBEsol": 353.0, "RPBE": 375.0, "LDA": 324.0}, {"member": "+3% of normal strain", "r2SCAN": 297.0, "PBEsol": 253.0, "RPBE": 261.0, "LDA": 234.0}], "agreement": {"margin": 5.0, "all methods": {"on_each_member's_sign": {"agree": 3, "disagree": 0}, "on_each_pair's_order": {"agree": 3, "disagree": 0}}, "PBEsol against r2SCAN": {"on_each_member's_sign": {"agree": 3, "disagree": 0}, "on_each_pair's_order": {"agree": 3, "disagree": 0}, "mean_difference": -46.0, "mean_absolute_difference_as_percent_of_the_mean_size": 11.4, "mean_absolute_difference_in_changes_between_members_as_percent_of_their_mean_size": 2.4}, "RPBE against r2SCAN": {"on_each_member's_sign": {"agree": 3, "disagree": 0}, "on_each_pair's_order": {"agree": 3, "disagree": 0}, "mean_difference": -24.0, "mean_absolute_difference_as_percent_of_the_mean_size": 6.0, "mean_absolute_difference_in_changes_between_members_as_percent_of_their_mean_size": 12.9}, "LDA against r2SCAN": {"on_each_member's_sign": {"agree": 3, "disagree": 0}, "on_each_pair's_order": {"agree": 3, "disagree": 0}, "mean_difference": -74.0, "mean_absolute_difference_as_percent_of_the_mean_size": 18.4, "mean_absolute_difference_in_changes_between_members_as_percent_of_their_mean_size": 8.6}}}]}